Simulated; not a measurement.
{"reaction": "SiH(CH3)3 + HCl → SiCl(CH3)3 + H2", "what": "Protolysis in the gas: the Cl of HCl takes the place of H on Si, and that leaves with its H.", "about": "One reaction of two uncharged molecules in the gas. The first is a precursor for atomic layer or chemical vapour deposition, a fragment of one or the product of its earlier exchanges, and the other a co-reactant, etchant, by-product or radical that it may meet. Such reactions run where doses overlap, and are only analogues of those on a surface. The reaction was listed by rule, so the same pair may react faster in another way, and its molecules may never have been made. Each is taken as a monomer, though some, such as BH3 and many of Al's, dimerise. Formulas show which atoms are joined, and no multiple bonds.", "method": {"program": "PySCF 2.15.1, in Gaussian basis sets with density fitting. Elements beyond Kr have scalar-relativistic core potentials, and lighter ones no relativity.", "search": "The learned potential OrbMol-v2 searched each molecule's shapes, conformers and spins. It sought the path from random guesses with the bonds half made, and by drawing the free molecules together, and followed each saddle down on both sides. Isomers of one complex are taken to interconvert freely.", "structures": "The lowest few forms of each molecule and the lowest path's saddles were relaxed in ωB97X-D3(BJ), in def2-TZVP with def2-SVP on C and H. So were that path's intermediates, and the reactants' complex and the deepest one where the potential binds them by over 34 kJ/mol, in one whole spin. That functional also gave the harmonic vibrations (by finite differences), the dipoles, the Mayer bond orders and the Hirshfeld charges, whose free atoms are spherical, spin-restricted Hartree–Fock ones.", "energies": "Single points on those structures in def2-TZVPD, with no counterpoise correction. ωB97M-V is the main method, and each molecule has the spin that is lowest in it. Open shells are unrestricted, and so is a singlet saddle, pair's complex or molecule with a partly filled d shell, where ωB97X-D3(BJ) finds that lower. Those states were tested for stability only in that functional, from which the others start. The d⁰ molecules of Cr, Ru and Os were tested too, unless a doubt says otherwise, but are taken as open shells only where all four functionals prefer that by 8 kJ/mol or more, since exact exchange favours it. Other singlet molecules are restricted and untested. r²SCAN has no exact exchange, and usually puts barriers too low. Spin–orbit coupling is left out, but for the levels of free O, OH and halogen atoms, which are from separate first-order PBE0 runs in our DFT code.", "CCSD(T)": "On restricted Hartree–Fock orbitals with a frozen core, in def2-TZVPP, plus MP2's change on going to def2-QZVPP. It isn't extrapolated to a complete basis. Transition metals' outer s and p shells, and the d shells of Ga to Br and In to I, are correlated in these valence bases with no counterpoise correction, which overbinds their saddles and complexes (by up to 26 kJ/mol, or 39%, in a few tests in MP2).", "thermal_terms": "Ideal gases at 1 bar, of rigid rotors with unscaled harmonic vibrations, each in one conformer. The entropy of modes under about 100 cm⁻¹ is damped by Grimme's formula. All the methods share these terms.", "rates": "Transition-state theory from the free reactants over each saddle, with Eckart's tunnelling. That is in series with their meeting, as hard spheres 5 Å across, and with the products' parting, by detailed balance with such a meeting (or for a single product, with its falling apart at kT/h). They're forward rates, in the limit of high pressure, with any complex in a steady state. An error of 10 kJ/mol changes one eightfold at 300 °C. The shared entropies' error can be tenfold too, and isn't in the spread."}, "known_errors": ["Against measurements on small molecules, ωB97M-V missed three of our five marks. Its reaction enthalpies are off by 7 kJ/mol on average (8%) in 27 cases with no transition metal, which passed, and by 20 (24%) in 14 with one, which missed. Its 16 rates of abstraction are off threefold on average, which passed. Its 12 other rates are off twentyfold, and their changes between like cases by 106%, which missed. The worst are its only two of transition metals: Ti(NMe2)4 with NH3 is ten million times too slow, for no known reason, and Fe(CO)4 with H2, which changes spin, 20,000 times too fast. Its 20 activation energies are off by 7 kJ/mol (42%), which missed. In that order CCSD(T), which lacks that Ti case, is off by 6%, 16%, elevenfold, eightfold and 21%. Four more cases have no calculated rate. Nearly all the rates are of silanes and germanes, and none is of Mo, W, Ru, Rh or Ir, nor of an exchange between centres, a silylation, an addition to an oxo or a transfer of O.", "In 47 random cases with a rate, most of them small, a separate search from other random starts gave one over ten times higher in 1 (2%), by 300,000 times, and over ten times lower in 2.", "DFT refines only the potential's lowest saddle for a stage, unless that fails. "], "molecules": {"SiH(CH3)3": {"spin": "singlet", "reacting_bonds": ["Si–H 1.49 Å, order 0.94"], "charges_e": ["Si +0.36"], "dipole_D": 0.64, "symmetry_number": 3}, "HCl": {"spin": "singlet", "reacting_bonds": ["H–Cl 1.28 Å, order 0.99"], "dipole_D": 1.26, "symmetry_number": 1}, "SiCl(CH3)3": {"spin": "singlet", "reacting_bonds": ["Si–Cl 2.08 Å, order 1.09"], "charges_e": ["Si +0.39"], "dipole_D": 2.32, "symmetry_number": 3}, "H2": {"spin": "singlet", "reacting_bonds": ["H–H 0.76 Å, order 1.00"], "dipole_D": 0.0, "symmetry_number": 2}}, "reaction_enthalpy_at_298_K_kJ_mol": {"ωB97M-V": -103.6, "PW6B95-D3(BJ)": -103.5, "PBE0-D3(BJ)": -101.6, "r²SCAN-D4": -108.1, "CCSD(T)": -100.2, "range": "7.9 kJ/mol, 8% of their mean size", "signs": "agree"}, "of_which_zero_point_kJ_mol": -8.3, "reaction_entropy_at_298_K_J_mol_K": -25.3, "ωB97M-V_reaction_free_energy_at_1_bar_kJ_mol": {"100 °C": -94.3, "200 °C": -92.1, "300 °C": -90.2, "400 °C": -88.4}, "paths": [{"whole_spin": "singlet", "tries": 128, "path": "The lowest found. A lower one may exist.", "stages": [{"saddle_between": "the reactants' complex and the products' complex, by descents on the potential, whose saddle is like this one", "imaginary_mode_cm-1": "642i", "enthalpy_over_the_free_reactants_at_298_K_kJ_mol": {"ωB97M-V": 123.5, "PW6B95-D3(BJ)": 118.6, "PBE0-D3(BJ)": 111.5, "r²SCAN-D4": 106.7, "CCSD(T)": 135.3, "range": "28.6 kJ/mol, 24% of their mean size", "signs": "agree"}, "of_which_zero_point_kJ_mol": 3.8, "entropy_at_298_K_J_mol_K": -138.0, "parting": ["Si–H 1.77 Å, order 0.35", "H–Cl 1.80 Å, order 0.22"], "forming": ["Si–Cl 2.63 Å, order 0.49", "H–H 0.86 Å, order 0.54"], "other_bonds_between_the_two": ["Si–H 1.85 Å, order 0.20"], "charge_on_the_first_reactants_atoms_e": 0.28, "structure_Å": "C 0.00 0.00 0.00; H 1.09 0.01 0.18; H -0.18 -0.54 -0.94; H -0.38 1.02 -0.12; Si -0.86 -0.87 1.39; H -1.83 -2.27 0.90; C 0.28 -2.24 1.97; H -0.19 -2.88 2.73; H 0.62 -2.88 1.14; H 1.18 -1.78 2.42; C -1.47 0.00 2.91; H -2.34 -0.54 3.32; H -1.79 1.02 2.68; H -0.67 0.01 3.67; Cl -3.09 -0.04 0.27; H -2.36 -1.64 0.63"}]}], "rates": {"°C": [100, 200, 300, 400], "log10_rate_constant_cm3_per_molecule_and_s": {"ωB97M-V": [-30.8, -27.0, -24.5, -22.7], "PW6B95-D3(BJ)": [-30.1, -26.5, -24.0, -22.3], "PBE0-D3(BJ)": [-29.1, -25.7, -23.4, -21.8], "r²SCAN-D4": [-28.4, -25.1, -23.0, -21.4], "CCSD(T)": [-32.4, -28.3, -25.6, -23.6], "range": [4.0, 3.2, 2.6, 2.2]}, "ωB97M-V_log10_chance_per_collision": [-21.4, -17.7, -15.2, -13.5], "ωB97M-V_limited_at_300_°C_by": "a saddle", "ωB97M-V_tunnelling_factor_at_the_highest_saddle": [1.3, 1.2, 1.1, 1.1]}, "run_times": ["search over shapes, conformers and spins, with the learned potential OrbMol-v2, 4 runs (2 to 14 atoms): 10 to 29 s each on 4 vCPUs (AMD EPYC, Intel Xeon).", "ωB97X-D3(BJ) relaxations and vibrations, and single points in four functionals, in PySCF, 3 runs (2 to 14 atoms): 8 to 213 s each on 4 vCPUs (AMD EPYC).", "ωB97X-D3(BJ) relaxations and vibrations, and single points in four functionals, in PySCF (14 atoms): 279 s on 8 vCPUs (Intel Xeon).", "search for a reaction's path, with the learned potential OrbMol-v2, 2 runs (16 atoms): 368 to 482 s each on 16 vCPUs (AMD EPYC).", "ωB97X-D3(BJ) saddle search and vibrations, and single points in four functionals, in PySCF (16 atoms): 427 s on 8 vCPUs (AMD EPYC).", "CCSD(T) in a triple-zeta basis, and MP2 in that and a quadruple-zeta one, in PySCF, 2 runs (14 to 16 atoms): 504 to 913 s each on 16 vCPUs (AMD EPYC).", "CCSD(T) in a triple-zeta basis, and MP2 in that and a quadruple-zeta one, in PySCF (14 atoms): 525 s on 8 vCPUs (Intel Xeon).", "CCSD(T) in a triple-zeta basis, and MP2 in that and a quadruple-zeta one, in PySCF, 2 runs (2 atoms): 4 s each on 4 vCPUs (AMD EPYC)."]}